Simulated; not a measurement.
{"material": "P-62m SrAs(10-10) on P4₂/mnm GeO₂(110)", "family": "junctions of semiconductors and insulators", "design": {"substrate": "GeO2", "film": "SrAs", "fit": 1}, "method": "One abrupt interface between two stoichiometric slabs in vacuum, at 0 K, with the film strained to the substrate. Indices are on the axes of each space group's standard setting. Each crystal was relaxed beforehand in r²SCAN+rVV10 in VASP. The learned potential PET-MAD ranked its faces and endings, and with D3 chose the arrangement, and but for magnetic metals and some other magnets set the film's thinning and inner displacements and each slab's far face, which DFT holds as they are. r²SCAN+rVV10 in our DFT code (PAW, 480 eV, dipole correction) relaxed up to 6 Å on each side of the interface, and the same atoms of each slab alone, for up to three pairs of endings. The values are those of the pair with the highest work of separation less the cost of its two cuts, which is the potential's less what the bare slabs gain in DFT. Band edges are those of the unstrained bulk crystals in HSE06, plus any spin–orbit shift from r²SCAN in VASP, lined up by the atoms' potentials in each slab's middle, and followed to the interface along any field there.", "check_against_measurements": {"summary": "The valence offsets were compared with published measurements on 103 pairs, whatever face was measured, and the conduction offsets on 40, many of them derived from measured gaps. They were 0.91 and 0.93 eV off (root mean square). Half of the valence offsets were within 0.38 eV, but 19 missed by over 1 eV, and the worst by 3.9 eV. Sorted afterwards, those with a face that is said to be made neutral by a partly filled plane, or with a warning of a field, did no better than predicting no change, and those with a gap of over 6 eV were about 1.2 eV off. The work and the dipole are unchecked. About a fifth of the library was added after this comparison: most of its magnets, ordered alloys and semimetals, every crystal of over 24 atoms, and those with Pr, Nd or a noble gas.", "properties": {"valence offset": {"bar": "missed, with a mean error in a change of 0.92 eV, against a bar of 0.35 and 1.76 for predicting no change", "least_change_taken_as_resolved": "0.95 eV"}, "conduction offset": {"bar": "missed, with a mean error in a change of 0.70 eV, against a bar of 0.35 and 1.42 for predicting no change", "least_change_taken_as_resolved": "0.95 eV"}}}, "warnings": ["Nothing tests how far the two crystals would react in time, or whether this interface could be grown. Other faces, endings or oxygen contents can give very different values."], "caution": "Some of these results are doubtful; see the notes after them.", "substrate": {"formula": "GeO2", "space_group": "P4_2/mnm", "lattice_lengths_A": [4.4, 4.4, 2.875], "face": "(110)", "cells_in_the_ending": 1, "outer_planes_before_relaxing": "O, Ge₂O₂ at 1.2 Å, O at 2.4 Å", "on_the_relaxed_bare_face": "each element's outermost atom lies at a depth of 0.0 Å for O and 1.1 Å for Ge", "hse06_gap_eV": 3.75, "r2scan_rvv10_gap_without_spin_orbit_coupling_eV": 2.51, "spin_orbit_coupling_included": true, "bare_ionisation_energy_eV": 9.32, "bare_electron_affinity_eV": 5.57}, "film": {"formula": "SrAs", "space_group": "P-62m", "lattice_lengths_A": [8.263, 8.263, 6.242], "face": "(10-10)", "cells_in_the_ending": 1, "outer_planes_before_relaxing": "SrAs₂, Sr at 0.3 Å, Sr₂As₂ at 2.5 Å", "on_the_relaxed_bare_face": "each element's outermost atom lies at a depth of 0.0 Å for Sr and 0.0 Å for As", "note": "The lattice lengths are the unstrained crystal's, and the bare levels the strained film's.", "hse06_gap_eV": 0.57, "r2scan_rvv10_gap_without_spin_orbit_coupling_eV": 0.3, "spin_orbit_coupling_included": true, "bare_ionisation_energy_eV": 3.4, "bare_electron_affinity_eV": 2.83}, "fit": "1 cell of SrAs(10-10) on 3 of GeO₂(110), with [0001] along [1-10], in 53.7 Å² and 156 atoms; the film is strained by +4.4% and −0.3% in the plane and −1.6% along its normal", "values": {"valence_offset_eV": 3.12, "conduction_offset_eV": -0.06, "work_of_separation_J_per_m2": 1.49, "shortest_distance_across_A": 2.44, "interface_dipole_eV": -2.8, "alignment": "between types I and II, as the two conduction edges are nearly level"}, "standard_errors": {}, "definitions": {"valence_offset_eV": "The film's valence edge less the substrate's.", "conduction_offset_eV": "The film's conduction edge less the substrate's.", "work_of_separation_J_per_m2": "The energy to part the interface into two relaxed slabs, with the film still strained.", "shortest_distance_across_A": "The shortest distance between an atom of the substrate and one of the film.", "interface_dipole_eV": "How far joining raises the film's levels against the substrate's, from where a common vacuum level puts them."}, "search": ["the learned potential PET-MAD, with D3's dispersion, relaxed 32 placings, and has a work of separation of 1.48 J/m² for this one", "GeO₂ ends, before relaxing and in one cell of its face, in O, Ge₂O₂ at 1.2 Å, O at 2.4 Å", "SrAs ends, before relaxing and in one cell of its face, in SrAs₂, Sr at 0.3 Å, Sr₂As₂ at 2.5 Å"], "other_endings": [], "bonding": "shortest distance across 2.44 Å (Sr–O, the film's atom first); contacts within 1.17 times their covalent radii and 0.7 Å of both atoms' shortest: Sr–O 11.2 per nm² at 2.44–2.91 Å, As–Ge 1.9 per nm² at 2.59 Å", "structure": {"cell_A": [[0.0, 6.222, 0.0], [-8.626, 0.0, 0.0], [0.0, 0.0, 60.48]], "symbols": "O Ge Ge O O O O Ge Ge O O O O Ge Ge O O O O Ge Ge O O O O Ge Ge O O O O Ge Ge O O O O Ge Ge O O O O Ge Ge O O O O Ge Ge O O O O Ge Ge O O O O Ge Ge O O O O Ge Ge O O O O Ge Ge O O O O Ge Ge O O O O Ge Ge O O O O Ge Ge O O O O Ge Ge O O O O Ge Ge O O O Sr As As Sr Sr Sr As As Sr As As Sr Sr As As Sr Sr Sr As As Sr As As Sr Sr As As Sr Sr Sr As As Sr As As Sr Sr As As Sr Sr Sr As As Sr As As Sr", "substrate_atoms": 108, "positions_from_the_learned_potential_A": [[-5.75, 0.0, 7.47], [-5.75, 3.11, 8.85], [-4.32, 6.22, 8.54], [-4.31, 1.96, 8.57], [-4.31, 4.26, 8.56], [-5.75, 6.22, 9.91], [-5.75, 3.11, 10.65], [-5.75, 6.22, 11.78], [-4.31, 3.11, 11.89], [-4.31, 5.0, 11.84], [-4.31, 1.22, 11.84], [-5.75, 3.11, 13.05], [-5.75, 0.0, 13.74], [-5.75, 3.11, 14.95], [-4.31, 0.0, 14.95], [-4.31, 1.9, 14.95], [-4.31, 4.32, 14.95], [-5.75, 0.0, 16.16], [-5.75, 3.11, 16.85], [-5.75, 0.0, 18.06], [-4.31, 3.11, 18.06], [-4.31, 5.01, 18.06], [-4.31, 1.21, 18.06], [-5.75, 3.11, 19.27], [-5.75, 0.0, 19.96], [-5.75, 3.11, 21.16], [-4.27, 0.0, 21.17], [-4.32, 1.9, 21.2], [-4.32, 4.33, 21.2], [-5.79, 6.21, 22.33], [-5.77, 3.11, 23.1], [-5.74, 0.02, 24.08], [-4.32, 3.1, 24.39], [-4.39, 5.02, 24.37], [-4.38, 1.19, 24.37], [-5.78, 3.11, 25.55], [-2.88, 0.0, 7.47], [-2.88, 3.11, 8.85], [-1.44, 6.22, 8.54], [-1.44, 1.96, 8.57], [-1.44, 4.26, 8.56], [-2.87, 6.22, 9.91], [-2.88, 3.11, 10.65], [-2.88, 6.22, 11.78], [-1.44, 3.11, 11.89], [-1.44, 5.0, 11.84], [-1.44, 1.22, 11.84], [-2.88, 3.11, 13.05], [-2.88, 0.0, 13.74], [-2.88, 3.11, 14.95], [-1.44, 0.0, 14.95], [-1.44, 1.9, 14.95], [-1.44, 4.32, 14.95], [-2.88, 0.0, 16.16], [-2.88, 3.11, 16.85], [-2.88, 0.0, 18.06], [-1.44, 3.11, 18.06], [-1.44, 5.01, 18.06], [-1.44, 1.21, 18.06], [-2.88, 3.11, 19.27], [-2.88, 0.0, 19.96], [-2.88, 3.11, 21.17], [-1.48, 6.22, 21.17], [-1.43, 1.9, 21.2], [-1.43, 4.32, 21.2], [-2.86, 0.01, 22.45], [-2.87, 3.11, 23.09], [-2.9, 6.2, 24.66], [-1.42, 3.15, 24.3], [-1.37, 5.04, 24.43], [-1.32, 1.19, 24.57], [-2.82, 3.07, 25.5], [-0.0, 0.0, 7.47], [-0.0, 3.11, 8.85], [-7.19, 6.22, 8.54], [-7.19, 1.96, 8.57], [-7.19, 4.26, 8.56], [-8.63, 6.22, 9.91], [-0.0, 3.11, 10.65], [-0.0, 6.22, 11.78], [-7.19, 3.11, 11.89], [-7.19, 5.0, 11.84], [-7.19, 1.22, 11.84], [0.0, 3.11, 13.05], [0.0, 0.0, 13.74], [0.0, 3.11, 14.95], [-7.19, 0.0, 14.95], [-7.19, 1.9, 14.95], [-7.19, 4.32, 14.95], [0.0, 0.0, 16.16], [0.0, 3.11, 16.85], [0.0, 0.0, 18.06], [-7.19, 3.11, 18.06], [-7.19, 5.01, 18.06], [-7.19, 1.21, 18.06], [0.0, 3.11, 19.27], [0.0, 0.0, 19.96], [-8.62, 3.11, 21.14], [-7.19, 0.0, 21.05], [-7.19, 1.9, 21.19], [-7.19, 4.33, 21.19], [-8.6, 6.22, 22.35], [-8.6, 3.11, 23.11], [-0.01, 0.01, 24.09], [-7.17, 3.07, 24.35], [-7.18, 5.09, 24.54], [-7.19, 1.16, 24.45], [-8.57, 3.17, 25.58], [-5.48, 1.92, 53.01], [-7.82, 3.78, 52.92], [-7.82, 0.06, 52.93], [-1.9, 5.03, 52.82], [-6.16, 5.03, 50.62], [-0.49, 1.92, 50.7], [-3.51, 3.18, 50.83], [-3.51, 0.66, 50.83], [-2.16, 5.03, 48.52], [-7.84, 3.74, 48.37], [-7.88, 0.09, 48.37], [-5.07, 1.91, 48.23], [-0.76, 1.91, 46.17], [-3.53, 3.74, 46.02], [-3.56, 0.09, 46.02], [-6.47, 5.02, 45.87], [-1.89, 5.04, 43.67], [-4.83, 1.92, 43.68], [-7.86, 3.18, 43.67], [-7.83, 0.67, 43.67], [-6.47, 5.03, 41.47], [-3.53, 3.74, 41.33], [-3.56, 0.09, 41.33], [-0.76, 1.91, 41.18], [-5.07, 1.91, 39.12], [-7.84, 3.74, 38.97], [-7.88, 0.09, 38.98], [-2.16, 5.02, 38.83], [-6.21, 5.04, 36.63], [-0.51, 1.92, 36.63], [-3.54, 3.18, 36.63], [-3.52, 0.67, 36.63], [-2.16, 5.03, 34.43], [-7.84, 3.74, 34.29], [-7.88, 0.09, 34.28], [-5.07, 1.91, 34.14], [-0.76, 1.91, 32.08], [-3.53, 3.74, 31.93], [-3.56, 0.09, 31.94], [-6.47, 5.02, 31.79], [-1.67, 5.13, 29.85], [-4.93, 1.77, 29.56], [-7.89, 3.15, 29.62], [-7.84, 0.66, 29.47], [-6.66, 4.69, 27.18], [-3.83, 4.13, 28.19], [-3.5, 0.01, 27.19], [-1.32, 2.18, 27.31]], "relaxed_positions_A": [[-5.75, 0.0, 7.47], [-5.75, 3.11, 8.85], [-4.32, 6.22, 8.54], [-4.31, 1.96, 8.57], [-4.31, 4.26, 8.56], [-5.75, 6.22, 9.91], [-5.75, 3.11, 10.65], [-5.75, 6.22, 11.78], [-4.31, 3.11, 11.89], [-4.31, 5.0, 11.84], [-4.31, 1.22, 11.84], [-5.75, 3.11, 13.05], [-5.75, 0.0, 13.74], [-5.75, 3.11, 14.95], [-4.31, 0.0, 14.95], [-4.31, 1.9, 14.95], [-4.31, 4.32, 14.95], [-5.75, 0.0, 16.16], [-5.75, 3.11, 16.85], [-5.75, 0.0, 18.06], [-4.31, 3.11, 18.06], [-4.31, 5.01, 18.06], [-4.31, 1.21, 18.06], [-5.75, 3.11, 19.27], [-5.75, 0.0, 19.96], [-5.74, 3.12, 21.2], [-4.26, 0.0, 21.2], [-4.32, 1.9, 21.19], [-4.31, 4.32, 21.19], [-5.78, 6.21, 22.34], [-5.76, 3.12, 23.11], [-5.72, 0.02, 24.1], [-4.32, 3.1, 24.43], [-4.38, 5.02, 24.42], [-4.36, 1.19, 24.42], [-5.78, 3.12, 25.57], [-2.88, 0.0, 7.47], [-2.88, 3.11, 8.85], [-1.44, 6.22, 8.54], [-1.44, 1.96, 8.57], [-1.44, 4.26, 8.56], [-2.87, 6.22, 9.91], [-2.88, 3.11, 10.65], [-2.88, 6.22, 11.78], [-1.44, 3.11, 11.89], [-1.44, 5.0, 11.84], [-1.44, 1.22, 11.84], [-2.88, 3.11, 13.05], [-2.88, 0.0, 13.74], [-2.88, 3.11, 14.95], [-1.44, 0.0, 14.95], [-1.44, 1.9, 14.95], [-1.44, 4.32, 14.95], [-2.88, 0.0, 16.16], [-2.88, 3.11, 16.85], [-2.88, 0.0, 18.06], [-1.44, 3.11, 18.06], [-1.44, 5.01, 18.06], [-1.44, 1.21, 18.06], [-2.88, 3.11, 19.27], [-2.88, 0.0, 19.96], [-2.87, 3.11, 21.22], [-1.49, 6.22, 21.19], [-1.42, 1.9, 21.19], [-1.42, 4.32, 21.19], [-2.87, 0.01, 22.39], [-2.87, 3.11, 23.12], [-2.93, 6.18, 24.99], [-1.42, 3.16, 24.35], [-1.38, 5.05, 24.46], [-1.31, 1.2, 24.63], [-2.82, 3.08, 25.53], [-0.0, 0.0, 7.47], [-0.0, 3.11, 8.85], [-7.19, 6.22, 8.54], [-7.19, 1.96, 8.57], [-7.19, 4.26, 8.56], [-8.63, 6.22, 9.91], [-0.0, 3.11, 10.65], [-0.0, 6.22, 11.78], [-7.19, 3.11, 11.89], [-7.19, 5.0, 11.84], [-7.19, 1.22, 11.84], [0.0, 3.11, 13.05], [0.0, 0.0, 13.74], [0.0, 3.11, 14.95], [-7.19, 0.0, 14.95], [-7.19, 1.9, 14.95], [-7.19, 4.32, 14.95], [0.0, 0.0, 16.16], [0.0, 3.11, 16.85], [0.0, 0.0, 18.06], [-7.19, 3.11, 18.06], [-7.19, 5.01, 18.06], [-7.19, 1.21, 18.06], [0.0, 3.11, 19.27], [0.0, 0.0, 19.96], [-8.62, 3.11, 21.18], [-7.19, 0.0, 21.08], [-7.19, 1.9, 21.19], [-7.19, 4.33, 21.19], [-8.61, 6.23, 22.36], [-8.61, 3.12, 23.13], [-0.02, 0.02, 24.13], [-7.18, 3.08, 24.39], [-7.18, 5.09, 24.54], [-7.18, 1.17, 24.41], [-8.57, 3.17, 25.61], [-5.57, 1.85, 53.2], [-7.91, 3.71, 53.1], [-7.91, -0.01, 53.11], [-1.99, 4.97, 53.0], [-6.25, 4.97, 50.81], [-0.58, 1.85, 50.89], [-3.6, 3.11, 51.02], [-3.6, 0.59, 51.01], [-2.25, 4.96, 48.7], [-7.93, 3.67, 48.56], [-7.97, 0.02, 48.55], [-5.16, 1.84, 48.41], [-0.85, 1.85, 46.35], [-3.62, 3.67, 46.2], [-3.65, 0.02, 46.21], [-6.56, 4.96, 46.06], [-1.98, 4.97, 43.86], [-4.92, 1.85, 43.86], [-7.95, 3.11, 43.86], [-7.92, 0.6, 43.86], [-6.56, 4.96, 41.66], [-3.62, 3.67, 41.51], [-3.65, 0.02, 41.51], [-0.85, 1.84, 41.37], [-5.16, 1.85, 39.31], [-7.93, 3.67, 39.16], [-7.97, 0.02, 39.16], [-2.25, 4.96, 39.01], [-6.3, 4.97, 36.82], [-0.6, 1.85, 36.82], [-3.63, 3.11, 36.81], [-3.61, 0.6, 36.82], [-2.25, 4.96, 34.62], [-7.93, 3.67, 34.47], [-7.97, 0.02, 34.47], [-5.16, 1.84, 34.32], [-0.85, 1.85, 32.27], [-3.62, 3.67, 32.12], [-3.65, 0.02, 32.12], [-6.56, 4.96, 31.97], [-1.81, 5.05, 29.99], [-5.04, 1.75, 29.78], [-7.98, 3.1, 29.76], [-7.95, 0.59, 29.59], [-6.67, 4.61, 27.29], [-3.88, 3.97, 28.26], [-3.65, -0.06, 27.47], [-1.34, 2.14, 27.38]], "largest_force_eV_per_A": 0.064}, "notes_on_the_results": {"warnings": ["The slab of SrAs carries a field, by which its levels are put 0.33 eV higher at the interface than in its middle. The values are less sure for that."]}, "run_times": ["structure search with the learned potential PET-MAD and D3 (156 atoms): 660 s on 16 vCPUs (AMD EPYC).", "r²SCAN+rVV10 potentials and edges of a bulk crystal in our DFT code, 2 runs (6 to 12 atoms): 4 to 8 s each on 16 vCPUs (AMD EPYC).", "HSE06 band edges of a bulk crystal in our DFT code, 2 runs (6 to 12 atoms): 5 to 22 s each on 16 vCPUs (AMD EPYC).", "r²SCAN+rVV10 relaxation of a slab in our DFT code, 3 runs (48 to 156 atoms): 109 to 1,161 s each on 16 vCPUs (AMD EPYC, Intel Xeon).", "r²SCAN+rVV10 single point of a slab in our DFT code, 3 runs (48 to 156 atoms): 81 to 512 s each on 16 vCPUs (AMD EPYC, Intel Xeon)."]}